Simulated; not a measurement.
{"formula": "Mg4IrPt3", "space_group": "P4/mmm", "property": "orbital make-up of the electronic states", "method": {"name": "r²SCAN, with Löwdin's projections of the states", "program": "our DFT code", "known_error": "In our tests on 61 crystals, our DFT code and VASP agreed within 0.05 eV on a centre and 1 point on a share nine times in ten, but another choice of orbitals often changes a share by 10 to 60% of itself, and typically moves a centre by 0.1 eV, or by 0.3 for an early metal's d and 0.7 for a metal's p."}, "notes": ["Our DFT code projects the states on free atoms' orbitals, made orthogonal by Löwdin's method, and our own script averages over energy, so counts and shares are approximate.", "A shell's centre is the mean energy of the middle 80% of its filled states, over all its element's atoms, and its marks are the means around their 10% and 90% points. Its count includes its share of the bonds, so a formally empty shell has one too.", "Energies are from the Fermi level, and states are counted down to −12 eV. A shell may have gaps between its marks, so its centre is a mean and needn't be a level. Weight in a distant band can pull a mark far out, and the centre too.", "Densities of states are of both spins, and are converged to about 5%, except beside narrow peaks and in dips. Those at the Fermi level are averaged over about 0.1 eV, so beside a steep edge they take in its tail.", "These states are calculated without spin–orbit coupling, which would split Ir 5d and Pt 5d."], "caution": "Some of these results are doubtful; see the notes after them.", "structure": {"cell": {"a": 4.401, "c": 6.256}, "sites": [["Mg", "4i", 0, 0.5, 0.2462], ["Ir", "1a", 0, 0, 0], ["Pt", "1b", 0, 0, 0.5], ["Pt", "1c", 0.5, 0.5, 0], ["Pt", "1d", 0.5, 0.5, 0.5]], "relaxed_in": "r²SCAN", "starting_structure": "a guess, made by putting other elements into another crystal's structure, and relaxing or resizing it with learned potentials"}, "values": {"filled_shells": {"Ir 5d": {"electrons_per_atom": 8.6, "centre_eV": -2.15, "lower_mark_eV": -4.3, "upper_mark_eV": -1.1}, "Pt 5d": {"electrons_per_atom": 9.4, "centre_eV": -3.36, "lower_mark_eV": -4.8, "upper_mark_eV": -1.7}}, "states_at_the_fermi_level_per_eV_per_atom": 0.2, "mean_states_per_eV_per_atom_in_ranges_from_the_fermi_level": {"−1.5 to 0 eV": 0.49, "−0.3 to 0 eV": 0.19, "0 to 0.3 eV": 0.22, "0 to 1.5 eV": 0.28}, "shares_at_the_fermi_level_percent": {"Pt 5d": 27, "Ir 5d": 13, "the rest": 60}, "states_at_the_fermi_level_per_eV_per_atom_of_its_element": {"Ir 5d": 0.21, "Pt 5d": 0.14}}, "ground_state": {"method": "r²SCAN", "program": "our DFT code", "energy_above_hull_meV_per_atom": 14, "magnetic_order": "none"}, "notes_on_the_results": {"notes": ["Within 1.5 eV of the Fermi level the density of states, per eV and atom and averaged over about 0.1 eV, is highest (1.20) at the lower end of that range. Within 1.5 eV of the Fermi level it is lowest (0.18) at −0.10 eV.", "The rest of the states lies in shells that aren't named, such as most elements' outer s, or in no orbital, as between the atoms. At the Fermi level it is so large that the named shells are a poor description. Most metals' empty p shells aren't projected on, so their neighbours' counts and shares take in part of that weight."]}, "run_times": {"this_property": ["Our DFT code, r²SCAN single point with density of states (8 atoms, 384 k-points, 2,475-point k-mesh for the density of states): 10 s on 16 vCPUs (AMD EPYC)."]}}